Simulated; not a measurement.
{"formula": "La2WC2", "space_group": "P4_2/mnm", "property": "plasma frequency and Fermi velocity", "method": {"name": "r²SCAN", "program": "The DFT code and BoltzTraP2 26.3.1", "known_error": "In our tests on 28 metals, its plasma frequencies missed the measured ones by 13% in the median and were mostly too high, most of all in the magnets Fe and FeSn, at 1.7 and 2.6 times the measured."}, "notes": ["BoltzTraP2 interpolated the bands from 400 irreducible k-points. The sums over the Fermi surface are at 300 K, without spin–orbit coupling. The plasma frequency is Drude's, unscreened. All electrons are taken to have one mean free path λ, which isn't calculated. Correlations that make electrons heavier are left out."], "structure": {"cell": {"a": 5.816, "c": 10.75}, "sites": [["La", "8j", 0.1916, 0.1916, 0.3434], ["W", "4f", 0.1774, 0.1774, 0], ["C", "4c", 0, 0.5, 0], ["C", "4e", 0, 0, 0.136]], "relaxed_in": "r²SCAN", "starting_structure": "a guess, made by putting other elements into another crystal's structure, and relaxing or resizing it with learned potentials"}, "values": {"plasma_frequency_eV": 2.53, "rms_fermi_velocity_1e5_m_per_s": 2.71, "resistivity_times_mean_free_path_1e-16_ohm_m2": 23.0, "lowest_plasma_frequency_eV": 1.2, "highest_plasma_frequency_eV": 2.98, "resistivity_times_mean_free_path_along_best_axis_1e-16_ohm_m2": 17.0, "resistivity_times_mean_free_path_along_worst_axis_1e-16_ohm_m2": 79.4}, "ground_state": {"method": "r²SCAN", "program": "dft", "energy_above_hull_meV_per_atom": 0, "magnetic_order": "none"}, "notes_on_the_results": {"notes": ["The plasma frequency is 2.98 eV in the ab plane and 1.20 along c, with a root mean square of 2.53. On their own k-mesh, these sums have 0.61 states per eV and atom at the Fermi level.", "The resistivity times λ is 17.0 × 10⁻¹⁶ Ω m² in the ab plane and 79.4 along c, with a harmonic mean of 23.0."]}, "run_times": {"this_property": ["r²SCAN single point with band energies, 7 runs (20 atoms, 128 k-points): from 14 s (bands at 30 k-points) to 54 s (bands at 320 k-points) on 16 vCPUs (AMD EPYC), summing to 4.3 min.", "BoltzTraP2, band interpolation and Boltzmann transport, 4 runs (20 atoms, 8 bands): from 3 s (30 irreducible k-points) to 4 s (400 irreducible k-points) on 4 vCPUs (AMD EPYC), summing to 13 s.", "Together these used 69 vCPU-minutes."]}}